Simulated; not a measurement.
{"formula": "Ba5Pd2Sb", "space_group": "I4/mcm", "property": "orbital make-up of the electronic states", "method": {"name": "r²SCAN, with Löwdin's projections of the states", "program": "our DFT code", "known_error": "In our tests on 61 crystals, our DFT code and VASP agreed within 0.05 eV on a centre and 1 point on a share nine times in ten, but another choice of orbitals often changes a share by 10 to 60% of itself, and typically moves a centre by 0.1 eV, or by 0.3 for an early metal's d and 0.7 for a metal's p."}, "notes": ["Our DFT code projects the states on free atoms' orbitals, made orthogonal by Löwdin's method, and our own script averages over energy, so counts and shares are approximate.", "A shell's centre is the mean energy of the middle 80% of its filled states, over all its element's atoms, and its marks are the means around their 10% and 90% points. Its count includes its share of the bonds, so a formally empty shell has one too.", "Energies are from the Fermi level, and states are counted down to −12 eV, or −17 for Ba 5p, Sb 5s and Sb 5p. A shell may have gaps between its marks, so its centre is a mean and needn't be a level. Weight in a distant band can pull a mark far out, and the centre too.", "Densities of states are of both spins, and are converged to about 5%, except beside narrow peaks and in dips. Those at the Fermi level are averaged over about 0.1 eV, so beside a steep edge they take in its tail.", "The rest of the states lies in shells that aren't named, such as most elements' outer s, or in no orbital, as between the atoms. Most metals' empty p shells aren't projected on, so their neighbours' counts and shares take in part of that weight.", "The empty d shell of Ba is projected on for the shares, and not for the counts.", "The d shell of Ba is wide enough to take in part of the neighbours' states, so its weight at the Fermi level can be too high.", "These states are calculated without spin–orbit coupling, which would split Ba 5p and Sb 5p."], "caution": "The crystal's structure or ground state is in some doubt; see the notes after the results.", "structure": {"cell": {"a": 8.789, "c": 15.452}, "sites": [["Ba", "4c", 0, 0, 0], ["Ba", "16l", 0.1669, 0.6669, 0.1384], ["Pd", "8h", 0.3785, 0.8785, 0], ["Sb", "4a", 0, 0, 0.25]], "relaxed_in": "r²SCAN", "starting_structure": "a guess, made by putting other elements into another crystal's structure, and relaxing or resizing it with learned potentials"}, "values": {"filled_shells": {"Ba 5p": {"electrons_per_atom": 6.0, "centre_eV": -14.44, "lower_mark_eV": -14.9, "upper_mark_eV": -14.2}, "Pd 4d": {"electrons_per_atom": 9.7, "centre_eV": -2.77, "lower_mark_eV": -3.2, "upper_mark_eV": -2.3}, "Sb 5s": {"electrons_per_atom": 1.8, "centre_eV": -8.99, "lower_mark_eV": -9.1, "upper_mark_eV": -8.4}, "Sb 5p": {"electrons_per_atom": 4.9, "centre_eV": -2.22, "lower_mark_eV": -2.9, "upper_mark_eV": -1.6}}, "states_at_the_fermi_level_per_eV_per_atom": 0.8, "mean_states_per_eV_per_atom_in_ranges_from_the_fermi_level": {"−1.5 to 0 eV": 0.33, "−0.3 to 0 eV": 0.77, "0 to 0.3 eV": 0.78, "0 to 1.5 eV": 1.18}, "shares_at_the_fermi_level_percent": {"Ba 5d": 67, "Sb 5p": 4, "Pd 4d": 4, "the rest": 24}, "states_at_the_fermi_level_per_eV_per_atom_of_its_element": {"Ba 5d": 0.86, "Pd 4d": 0.12, "Sb 5s": 0.026, "Sb 5p": 0.28}}, "ground_state": {"method": "r²SCAN", "program": "our DFT code", "energy_above_hull_meV_per_atom": 37, "magnetic_order": "ferromagnetic", "kind_of_order_is_decided_in_this_method": false}, "notes_on_the_results": {"notes": ["Within 1.5 eV of the Fermi level the density of states, per eV and atom and averaged over about 0.1 eV, is highest (1.86) at +1.10 eV. Within 1.5 eV of the Fermi level it is lowest (0.040) at −0.90 eV.", "The remaining notes are on the crystal's structure and ground state.", "The magnetic order is undecided, since a rougher run with opposed spins, which are slight within the atomic spheres, ended near or below parallel spins and wasn't followed up. DFT often gives a metal weak moments that the real one lacks, so this one's may not be real."]}, "run_times": {"this_property": ["Our DFT code, r²SCAN single point with density of states, 2 runs (16 atoms, 5×5×5 k-mesh, 9×9×9 k-mesh for the density of states, spin-polarised): 1.9 to 3.1 min each on 16 vCPUs (AMD EPYC).", "Of these, the runs added for the analysis of the shells (methods run: r²SCAN) used 50 vCPU-minutes.", "Of these, the runs added for the analysis of the Fermi level (methods run: r²SCAN) used 30 vCPU-minutes.", "A calculation may also rest on runs that weren't added for it."]}}